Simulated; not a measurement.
{"film": "amorphous In–La oxide (In:La = 5:1)", "defect": "an oxygen vacancy", "series": "Oxygen vacancies in amorphous In–La oxide (In:La = 5:1), from site to site", "method": "Plane-wave PAW DFT in our DFT code, at the one k-point (¼, ¼, ¼) and at the film's own fixed lattice. r²SCAN found the structures, with the middle of a smooth cutoff at 330 eV in the searches and then at 540 eV. HSE06, DD-PBE0 and HISS are single points at those structures, at 510 eV. DD-PBE0 has 1/ε∞ = 0.245 of exact exchange, by the film's calculated ε∞, and HISS is a double range-separated hybrid. An even number of electrons was relaxed without spin, and then tested for a lower magnetic state in r²SCAN, but in the hybrids only at saddles with a narrow gap. \"HSE06, relaxed\" is no single point, but has each structure converged again in HSE06. At each charge DFT relaxed starting structures about the site, and for a full shell that stayed there a learned potential proposed more. The lowest form at the site was taken, which needn't be the lowest in the cell. Where hops were searched, it then settled, step by step, into any lower minimum that it reaches with its electrons kept, either over less than 0.2 eV or, if that minimum is no hop away, by a way no higher than its lowest hop. Values are for the settled form unless they say otherwise. A vacancy lies at that O site of the perfect film which is left over when all O are matched to those by the least movement, so it can move while trapped electrons stay on some of the same metals. An ionised one often settles at another site, and its main level then includes that move. Annealing, which wasn't done, would let an ionised one find lower sites and the glass close up further about it, and so raise its levels. Where no other start held two electrons, some moved metals or an O by 1 to 3 Å to make room for them, and how fast such a form arises is unknown. A hop moves an O or H by over 1.5 Å to another site, or changes what an H is bonded to. It keeps any trapped electrons at every minimum and saddle on its way, and in r²SCAN has a barrier back of at least 0.15 eV. Its barrier is r²SCAN's highest saddle over the start, with no zero-point energy or correction for images. Where it has several, those within 0.1 eV of that one were tested too, and some lower ones, as where its prefactor is large. Its rate adds the waiting time over any of them that lengthens the wait by a quarter or more in some method. An untested one may still be the slowest. A rate is along that one way, and counts no time in any minimum but the start. A hop's end may fall further. A single hop may be undone, so these aren't the activation energies of diffusion. Climbing-image nudged elastic bands (NEBs) ran towards the likeliest neighbouring minima. A saddle was sought at each hump, and any that converged was relaxed down both sides, until saddles, or NEBs with no hump, joined the two ends, or a few rounds had run. The lowest hops found are given, with each sort of end in turn. Rates are from harmonic transition-state theory with quantum modes and no thermal expansion, times Skodje and Truhlar's tunnelling factor for a parabolic barrier. A prefactor is one saddle's rate divided by exp(−barrier/kT), so it includes the zero-point energy, which the barrier leaves out. Every method's rate has r²SCAN's prefactor, in which any other mode within 15 cm⁻¹ of zero counts as 15. The modes are the whole cell's, at the lower cutoff. Structures and charges are r²SCAN's. A metal counts as bonded to O and to H within 2.65 and 2.45 Å for In and 3.2 and 2.9 Å for La. A bond to O is broken or made if it passes that by 0.15 Å on both sides. Coordinates are in Å from the O, the vacant site, the H or the middle of two H.", "film's_making": "The film is modelled by 6 cubic and periodic cells of 150 atoms, with no surface and no hydrogen of their own. They're fully oxidised (In at +3, La at +3), so no cation dopes them, and they have no carriers. A learned potential cooled each from a melt, at 30 K/ps from 1,900 to 700 K, at no pressure. Its cations began mixed at random, and cells so small can't show whether they would separate. r²SCAN relaxed the cells to zero pressure, though a cube keeps a shear stress, mostly of 1 to 2 GPa, and aged them: it put a vacancy (neutral, and +2) or a proton at each O, or a hydride beside each metal atom, relaxed, undid that and relaxed again, and kept forms that were over 0.04 eV lower with no O–O or metal–metal bond. A wider search can still find lower ones. A sputtered or ALD film isn't made so, and its structure may differ.", "known_errors": "A random sample of defects was repeated, across some tens of amorphous oxides of In or Sn with various other cations. At the same structures, 55 r²SCAN barriers differed in VASP by 0.04 eV (root mean square; 5% of their mean). Against the RPA at the same structures, 227 barriers differed by 14% of their mean in r²SCAN, 8% in HSE06, 7% in DD-PBE0 and 18% in HISS (root mean squares). On average r²SCAN's were 7% lower, and HISS's 7% higher. The following tests are of the same methods in amorphous In–Ga–Zn oxides, and not in this film. At 34 sites r²SCAN's search was repeated with twice the effort and another seed. Of their 50 lowest barriers, 37 stayed within 0.05 eV. The rest moved by a median of 24%, and three several-fold, mostly as the defect began in another form. At the full cutoff and with opposite finite differences, 12 hops' r²SCAN prefactors moved by 0.08 of a decade (root mean square; 20%), but the harmonic approximation itself wasn't tested. Converged again in cells eight times as large, in r²SCAN at the lower cutoff, 61 barriers moved by 0.10 eV (root mean square; 12% of their mean), and most where the defect rearranges the film widely. Nine more had saddles whose filled level lay over r²SCAN's conduction edge or within 0.3 eV of it, and at least four of those ionised. Even with their electrons kept at the defect, the nine fell by 25% on average (17% in HSE06 at those structures), and two by over 75%. ", "lab_check": "Nothing that this method gives for defects in this film has been checked against measurements. Against six measured amorphous oxides with Sn or Mg, HSE06's gaps were on average 31% too narrow, and HISS's and DD-PBE0's 12 and 15% off (root mean squares). What follows is of the same method in oxides of In, Ga and Zn alone. We found no measured barrier or rate that is known to be this defect's, so these values are unchecked. Models of films' anneals and transistors' drift that were built on like calculations have missed their tests against measurements.", "cell": {"atoms": "In50 La10 O90", "side_Å": 12.82, "film's_density_g/cm³": 6.82}, "site": "cell 4, site 93 (In3La), an O that was chosen at random, apart from its cell's others", "charges": [{"charge": "+2", "start": {"vacant_O_site_in_the_perfect_film": {"its_metals_(and_how_many_O_each_has)": "In at 2.12 Å (6 O), In at 2.20 Å (5 O), In at 2.30 Å (6 O), La at 2.52 Å (9 O)", "Bader_charge_e": -1.33, "electron's_potential_energy_over_the_mean_at_O_eV": 0.18}}, "search": "13 relaxations at neighbouring places, 24 NEBs and 25 saddles", "hops": [{"hop": "the vacancy moves", "saddles_on_the_way": 1, "at_the_highest": "a rearrangement on the way", "film's_change": {"furthest_move": "O by 2.78 Å", "move_over_0.5_Å": "5 O and 2 In", "bonds_broken": "2 In–O and 2 La–O", "bonds_made": "3 In–O and 1 La–O"}, "saddle": {"its_unstable_mode_moves_most": "O", "moving_O's_metals": "In at 1.99 Å (4 O), In at 2.04 Å (5 O), In at 2.09 Å (5 O)", "atoms_within_3.5_Å_of_the_moving_O_xyz": "O 0.00 0.00 0.00; In -0.69 -0.03 -1.87; In 0.33 1.13 1.66; In 1.30 -1.62 0.28; O 1.12 -0.78 2.31; O -1.17 1.99 -1.81; O -0.10 -2.84 -0.85; O 1.07 -0.83 -2.71; O -0.75 2.91 0.85; O 2.21 1.97 1.40; O 3.17 -0.87 -0.26; O -2.94 -1.72 -0.46", "imaginary_wavenumber_cm⁻¹": 69}, "end": {"metals_about_the_emptied_site": "In3La"}, "end_over_the_start_eV": {"r²SCAN": -0.39, "HSE06": -0.24, "DD-PBE0": -0.25, "HISS": -0.14, "HSE06, relaxed": -0.2}, "barrier_eV": {"r²SCAN": 0.28, "HSE06": 0.23, "DD-PBE0": 0.23, "HISS": 0.2, "HSE06, relaxed": 0.19}, "barrier's_range_across_methods": {"eV": 0.09, "percent_of_their_mean": 39}, "zero-point_change_eV": 0.0, "rates": {"100 °C": {"prefactor_THz": 3.2, "log10_of_the_rate_per_second": {"r²SCAN": 8.8, "HSE06": 9.4, "DD-PBE0": 9.4, "HISS": 9.8, "HSE06, relaxed": 9.9}, "range_in_decades": 1.2}, "250 °C": {"prefactor_THz": 3.5, "log10_of_the_rate_per_second": {"r²SCAN": 9.9, "HSE06": 10.3, "DD-PBE0": 10.3, "HISS": 10.6, "HSE06, relaxed": 10.7}, "range_in_decades": 0.8}, "400 °C": {"prefactor_THz": 3.6, "log10_of_the_rate_per_second": {"r²SCAN": 10.5, "HSE06": 10.8, "DD-PBE0": 10.8, "HISS": 11.1, "HSE06, relaxed": 11.1}, "range_in_decades": 0.6}}}, {"hop": "the vacancy moves", "saddles_on_the_way": 3, "at_the_highest": "a rearrangement on the way", "film's_change": {"furthest_move": "O by 2.65 Å", "move_over_0.5_Å": "8 O and 4 In", "bonds_broken": "7 In–O", "bonds_made": "8 In–O"}, "saddle": {"its_unstable_mode_moves_most": "In", "moving_O's_metals": "In at 2.15 Å (6 O), In at 2.18 Å (5 O), La at 2.36 Å (8 O)", "atoms_within_3.5_Å_of_the_moving_O_xyz": "O 0.00 0.00 0.00; In 0.65 0.58 1.96; In 0.59 -2.09 0.07; La 0.69 1.81 -1.35; O 0.35 -1.59 2.06; In -2.46 0.11 1.47; O 0.73 2.56 1.11; O -0.50 0.31 -2.92; O -1.81 2.21 -1.27; O 0.95 -2.35 -1.92; O -3.11 -0.62 -0.36; O 2.82 0.76 1.71; O -1.23 1.16 2.94; In -2.59 0.45 -2.19", "imaginary_wavenumber_cm⁻¹": 93}, "end": {"metals_about_the_emptied_site": "In3La"}, "end_over_the_start_eV": {"r²SCAN": -0.47, "HSE06": -0.44, "DD-PBE0": -0.44, "HISS": -0.39, "HSE06, relaxed": -0.4}, "barrier_eV": {"r²SCAN": 0.32, "HSE06": 0.5, "DD-PBE0": 0.5, "HISS": 0.71, "HSE06, relaxed": 0.54}, "barrier's_range_across_methods": {"eV": 0.38, "percent_of_their_mean": 75}, "zero-point_change_eV": -0.07, "rates": {"100 °C": {"prefactor_THz": 110.0, "log10_of_the_rate_per_second": {"r²SCAN": 9.7, "HSE06": 7.3, "DD-PBE0": 7.4, "HISS": 4.5, "HSE06, relaxed": 6.8}, "range_in_decades": 5.2}, "250 °C": {"prefactor_THz": 86.0, "log10_of_the_rate_per_second": {"r²SCAN": 10.8, "HSE06": 9.1, "DD-PBE0": 9.2, "HISS": 7.1, "HSE06, relaxed": 8.8}, "range_in_decades": 3.7}, "400 °C": {"prefactor_THz": 77.0, "log10_of_the_rate_per_second": {"r²SCAN": 11.5, "HSE06": 10.1, "DD-PBE0": 10.2, "HISS": 8.6, "HSE06, relaxed": 9.9}, "range_in_decades": 2.9}}}, {"hop": "the vacancy moves", "saddles_on_the_way": 2, "at_the_highest": "a rearrangement on the way", "film's_change": {"furthest_move": "O by 1.67 Å", "move_over_0.5_Å": "4 O and 3 In", "bonds_broken": "5 In–O", "bonds_made": "7 In–O and 2 La–O"}, "saddle": {"its_unstable_mode_moves_most": "In", "moving_O's_metals": "In at 2.11 Å (6 O), In at 2.13 Å (5 O), In at 2.25 Å (6 O)", "atoms_within_3.5_Å_of_the_moving_O_xyz": "O 0.00 0.00 0.00; In 0.70 -1.42 1.39; In 0.91 1.92 -0.18; In -2.12 -0.72 -0.19; O -0.71 -2.65 0.27; O 1.52 1.12 -2.02; O -0.16 2.51 1.48; In 2.19 -0.86 -1.79; O -1.88 -0.70 -2.22; O 0.27 -0.06 2.98; O 2.30 -2.21 -0.21; In -0.05 0.60 -3.29; O 0.65 -2.06 -2.58; O -3.14 1.41 0.08; O -2.84 -1.12 1.64", "imaginary_wavenumber_cm⁻¹": 47}, "end": {"metals_about_the_emptied_site": "In3"}, "end_over_the_start_eV": {"r²SCAN": 0.23, "HSE06": 0.45, "DD-PBE0": 0.44, "HISS": 0.64, "HSE06, relaxed": 0.48}, "barrier_eV": {"r²SCAN": 0.51, "HSE06": 0.7, "DD-PBE0": 0.7, "HISS": 0.95, "HSE06, relaxed": 0.74}, "barrier's_range_across_methods": {"eV": 0.44, "percent_of_their_mean": 61}, "zero-point_change_eV": -0.07, "rates": {"100 °C": {"prefactor_THz": 240.0, "log10_of_the_rate_per_second": {"r²SCAN": 7.5, "HSE06": 4.9, "DD-PBE0": 5.0, "HISS": 1.5, "HSE06, relaxed": 4.4}, "range_in_decades": 6.0}, "250 °C": {"prefactor_THz": 190.0, "log10_of_the_rate_per_second": {"r²SCAN": 9.4, "HSE06": 7.5, "DD-PBE0": 7.6, "HISS": 5.1, "HSE06, relaxed": 7.2}, "range_in_decades": 4.3}, "400 °C": {"prefactor_THz": 170.0, "log10_of_the_rate_per_second": {"r²SCAN": 10.4, "HSE06": 8.9, "DD-PBE0": 9.0, "HISS": 7.1, "HSE06, relaxed": 8.7}, "range_in_decades": 3.3}}}]}, {"charge": "0", "start": {"vacant_O_site_in_the_perfect_film": {"its_metals_(and_how_many_O_each_has)": "In at 2.12 Å (6 O), In at 2.20 Å (5 O), In at 2.30 Å (6 O), La at 2.52 Å (9 O)", "Bader_charge_e": -1.33, "electron's_potential_energy_over_the_mean_at_O_eV": 0.18}, "trapped_electrons": {"of_the_highest_filled_level": "In with 4 O has 22% (and gains 0.71 e), In with 5 O has 15% (and gains 0.43 e)", "closest_of_those_metals": "In–In at 3.04 Å, against 3.79 in the perfect film"}}, "search": "14 relaxations at neighbouring places, 13 NEBs and 20 saddles", "ionising": "It can give electrons to the conduction band. In r²SCAN the lowest such way found has its top 0.28 eV over the start. That is only an upper bound, and has no rate, since the band lies well over its true edge at this k-point.", "hops": "None with a converged saddle and its electrons trapped all the way was found within about 3.5 eV, which doesn't show that there is none.", "notes": ["The search went on past any minimum in which its electrons stayed on the same two metals, or in the same lone pair of a Sn, Sb or Ge, and counted that as its own site."]}], "note_on_the_runs": "A run of rough relaxations has up to four, with the time of all and the steps of the longest.", "run_times": ["rough r²SCAN relaxations of a search, in our DFT code, 8 runs (149 atoms): 369 to 1,428 s each on 4 vCPUs (AMD EPYC, Intel Xeon).", "rough r²SCAN bands, with their saddles and descents, in our DFT code, 37 runs (149 atoms): 226 to 5,032 s each on 4 vCPUs (AMD EPYC, Intel Xeon).", "r²SCAN saddle search and single point, in our DFT code, 4 runs (149 atoms): 227 to 605 s each on 8 vCPUs (AMD EPYC, Intel Xeon).", "single points in HSE06, DD-PBE0, HISS, with the search for lower states, in our DFT code, 5 runs (149 atoms): 594 to 1,723 s each on 16 vCPUs (AMD EPYC, Intel Xeon).", "HSE06 saddle search and single point, in our DFT code, 2 runs (149 atoms): 1,044 to 2,002 s each on 16 vCPUs (AMD EPYC).", "r²SCAN relaxation and single point, in our DFT code, 3 runs (149 atoms): 210 to 235 s each on 8 vCPUs (AMD EPYC).", "HSE06 relaxation and single point, in our DFT code, 3 runs (149 atoms): 498 to 1,161 s each on 16 vCPUs (Intel Xeon).", "the whole cell's rough r²SCAN force constants, by finite differences, in our DFT code, 4 runs (149 atoms): 2,583 to 9,383 s each on 16 vCPUs (AMD EPYC, Intel Xeon).", "single points in HSE06, DD-PBE0, HISS, with the search for lower states, in our DFT code (149 atoms): 46 s on one H100.", "HSE06 saddle search and single point, in our DFT code (149 atoms): 36 s on one H100.", "the whole cell's rough r²SCAN force constants, by finite differences, in our DFT code (149 atoms): 155 s on one H100.", "single points in r²SCAN, HSE06, DD-PBE0, HISS, with the search for lower states, in our DFT code, 2 runs (149 atoms): 44 to 46 s each on one H100."]}